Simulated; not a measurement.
{"series": "Ge in place of Co at the dislocations of Co", "what_changes": "the dislocation", "about": "These values are gathered from the members' own records, and the series may have further members that aren't given here. A pair of members is compared in the methods that have both. The methods disagree on it if two put it in opposite orders, each by more than any stated margin, and it's otherwise too close to tell if one is within that margin. Signs are counted likewise. A percentage is null where the mean size is within the margin. Agreement between methods doesn't show that they're right.", "quantities": [{"quantity": "the binding energy at the best place found, in eV (positive for attraction)", "methods_and_checks": ["Plane-wave PAW DFT, on periodic arrays of dislocations 1 to 4 nm apart. PBEsol relaxed the structures, or RPBE those of Fe, Co and Ni, and the other methods are single points. This kind of calculation narrowly missed its check against measurements. r²SCAN gave 9 of 13 bindings within a factor of 1.5 (median error 18%), while H in Al, N in Fe, O in Ta and Ag in Al were 36 to 70% too weak. Differences between like cases had 13 of 16 signs right, but a median error of 53%, where 50% was allowed. That covers only the hosts Al, Fe, Ni, Cu, Ag, Ta and W."], "members": [{"member": "basal ⟨a⟩ edge dislocation", "note": "Its record lists doubts.", "RPBE": 0.14, "r²SCAN": -0.1}, {"member": "prismatic ⟨a⟩ edge dislocation", "note": "Its record lists doubts."}]}]}